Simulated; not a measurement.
{"material": "Pnma CaZrO₃(100) on P-4m2 InGaSb₂(100) [zincblende (110)]", "family": "junctions of semiconductors and insulators", "design": {"substrate": "InGaSb2", "film": "CaZrO3", "fit": 1}, "method": "One abrupt interface between two stoichiometric slabs in vacuum, at 0 K, with the film strained to the substrate. Indices are on the axes of each space group's standard setting. Each crystal was relaxed beforehand in r²SCAN+rVV10 in VASP. The learned potential PET-MAD ranked its faces and endings, and with D3 chose the arrangement, and but for magnetic metals and some other magnets set the film's thinning and inner displacements and each slab's far face, which DFT holds as they are. r²SCAN+rVV10 in our DFT code (PAW, 480 eV, dipole correction) relaxed up to 6 Å on each side of the interface, and the same atoms of each slab alone, for up to three pairs of endings. The values are those of the pair with the highest work of separation less the cost of its two cuts, which is the potential's less what the bare slabs gain in DFT. Band edges are those of the unstrained bulk crystals in HSE06, plus any spin–orbit shift from r²SCAN in VASP, lined up by the atoms' potentials in each slab's middle, and followed to the interface along any field there.", "check_against_measurements": {"summary": "The valence offsets were compared with published measurements on 103 pairs, whatever face was measured, and the conduction offsets on 40, many of them derived from measured gaps. They were 0.91 and 0.93 eV off (root mean square). Half of the valence offsets were within 0.38 eV, but 19 missed by over 1 eV, and the worst by 3.9 eV. Sorted afterwards, those with a face that is said to be made neutral by a partly filled plane, or with a warning of a field, did no better than predicting no change, and those with a gap of over 6 eV were about 1.2 eV off. The work and the dipole are unchecked. About a fifth of the library was added after this comparison: most of its magnets, ordered alloys and semimetals, every crystal of over 24 atoms, and those with Pr, Nd or a noble gas.", "properties": {"valence offset": {"bar": "missed, with a mean error in a change of 0.92 eV, against a bar of 0.35 and 1.76 for predicting no change", "least_change_taken_as_resolved": "0.95 eV"}, "conduction offset": {"bar": "missed, with a mean error in a change of 0.70 eV, against a bar of 0.35 and 1.42 for predicting no change", "least_change_taken_as_resolved": "0.95 eV"}}}, "warnings": ["Under this face, InGaSb₂'s ordered cell has planes with unlike shares of In and Ga, where a random alloy's are alike. So its bare levels and the values belong to this ordering and ending, and needn't be the alloy's.", "InGaSb₂ is a small ordered cell, which stands for a crystal whose mixed atoms are usually disordered. Its gap and band edges may differ from a random one's by a few tenths of an eV.", "Nothing tests how far the two crystals would react in time, or whether this interface could be grown. Other faces, endings or oxygen contents can give very different values."], "caution": "Some of these results are doubtful; see the notes after them.", "substrate": {"formula": "InGaSb2", "space_group": "P-4m2", "lattice_lengths_A": [4.445, 4.445, 6.388], "face": "(100)", "cells_in_the_ending": 1, "outer_planes_before_relaxing": "GaSb, InSb at 2.2 Å", "on_the_relaxed_bare_face": "each element's outermost atom lies at a depth of 0.0 Å for Sb, 0.9 Å for Ga and 2.4 Å for In", "hse06_gap_eV": 0.11, "r2scan_rvv10_gap_without_spin_orbit_coupling_eV": 0.06, "spin_orbit_coupling_included": true, "bare_ionisation_energy_eV": 4.59, "bare_electron_affinity_eV": 4.47}, "film": {"formula": "CaZrO3", "space_group": "Pnma", "lattice_lengths_A": [5.766, 7.999, 5.572], "face": "(100)", "cells_in_the_ending": 1, "outer_planes_before_relaxing": "O₂, CaO at 0.9 Å, Zr₂O at 1.2 Å, Ca at 1.5 Å", "on_the_relaxed_bare_face": "each element's outermost atom lies at a depth of 0.0 Å for O, 0.5 Å for Ca and 0.8 Å for Zr", "note": "The lattice lengths are the unstrained crystal's, and the bare levels the strained film's.", "hse06_gap_eV": 5.63, "r2scan_rvv10_gap_without_spin_orbit_coupling_eV": 4.57, "spin_orbit_coupling_included": true, "bare_ionisation_energy_eV": 7.5, "bare_electron_affinity_eV": 1.87}, "fit": "2 cells of CaZrO₃(100) on 3 of InGaSb₂(100), with [010] along [011], in 85.2 Å² and 200 atoms; the film is strained by −1.4% and −3.1% in the plane and +1.5% along its normal", "values": {"valence_offset_eV": -3.79, "conduction_offset_eV": 1.73, "work_of_separation_J_per_m2": 0.5, "shortest_distance_across_A": 1.93, "interface_dipole_eV": -0.87, "alignment": "straddling (type I), with the lower conduction edge in InGaSb₂ and the higher valence edge in InGaSb₂"}, "standard_errors": {}, "definitions": {"valence_offset_eV": "The film's valence edge less the substrate's.", "conduction_offset_eV": "The film's conduction edge less the substrate's.", "work_of_separation_J_per_m2": "The energy to part the interface into two relaxed slabs, with the film still strained.", "shortest_distance_across_A": "The shortest distance between an atom of the substrate and one of the film.", "interface_dipole_eV": "How far joining raises the film's levels against the substrate's, from where a common vacuum level puts them."}, "search": ["the learned potential PET-MAD, with D3's dispersion, relaxed 32 placings of 2 pairs of endings, and has a work of separation of 0.50 J/m² for this one", "InGaSb₂ ends, before relaxing and in one cell of its face, in GaSb, InSb at 2.2 Å", "CaZrO₃ ends, before relaxing and in one cell of its face, in O₂, CaO at 0.9 Å, Zr₂O at 1.2 Å, Ca at 1.5 Å", "InGaSb₂'s indices are on its ordered cell's axes, and its (100) is the (110) face of its parent zincblende"], "other_endings": ["in the same DFT with InGaSb₂ ending in InSb, GaSb at 2.2 Å, which ranks 0.17 J/m² behind: valence offset −4.44 eV, conduction offset +1.08 eV, dipole −1.37 eV and work of separation 0.33 J/m², with a bare ionisation energy of 4.44 eV for InGaSb₂ and O–Sb nearest across (its joined cell's furthest atom, of Sb, moved 1.44 Å; less sure, for a rearranged joined cell)"], "bonding": "shortest distance across 1.93 Å (O–Ga, the film's atom first); contacts within 1.17 times their covalent radii and 0.7 Å of both atoms' shortest: O–Ga 3.5 per nm² at 1.93–1.95 Å, O–Sb 1.2 per nm² at 2.08 Å, Zr–Ga 1.2 per nm² at 2.88 Å, Zr–Sb 3.5 per nm² at 3.04–3.30 Å, Ca–Sb 2.3 per nm² at 3.18–3.54 Å, Ca–Ga 1.2 per nm² at 3.23 Å", "structure": {"cell_A": [[4.445, 6.388, 0.0], [-8.889, 6.388, 0.0], [0.0, 0.0, 56.0]], "symbols": "In Sb Ga Sb In Sb Ga Sb In Sb Ga Sb In Sb Ga Sb In Sb Ga Sb In Sb Ga Sb In Sb Ga Sb In Sb Ga Sb In Sb Ga Sb In Sb Ga Sb In Sb Ga Sb In Sb Ga Sb In Sb Ga Sb In Sb Ga Sb In Sb Ga Sb O O Ca O Zr Zr O Ca O O O O Ca O Zr Zr O Ca O O O O Ca O Zr Zr O Ca O O O O Ca O Zr Zr O Ca O O O O Ca O Zr Zr O Ca O O O O Ca O Zr Zr O Ca O O O O Ca O Zr Zr O Ca O O O O Ca O Zr Zr O Ca O O O O Ca O Zr Zr O Ca O O O O Ca O Zr Zr O Ca O O O O Ca O Zr Zr O Ca O O O O Ca O Zr Zr O Ca O O O O Ca O Zr Zr O Ca O O O O Ca O Zr Zr O Ca O O", "substrate_atoms": 60, "positions_from_the_learned_potential_A": [[-4.45, 5.94, 8.19], [-2.23, 10.85, 7.44], [-2.22, 9.63, 9.82], [-4.44, 8.14, 9.88], [-4.44, 6.39, 12.1], [-2.22, 11.07, 12.1], [-2.22, 9.58, 14.32], [-4.44, 8.1, 14.32], [-4.44, 6.39, 16.54], [-2.22, 11.07, 16.54], [-2.22, 9.58, 18.77], [-4.44, 8.1, 18.77], [-4.44, 6.39, 20.99], [-2.22, 11.07, 20.99], [-2.17, 9.54, 23.15], [-4.4, 8.09, 23.26], [-4.29, 6.36, 25.52], [-6.64, 4.86, 25.16], [-2.16, 10.06, 27.45], [-4.42, 8.52, 27.35], [-4.45, 12.33, 8.19], [2.22, 4.46, 7.44], [2.23, 3.25, 9.82], [0.0, 1.75, 9.88], [0.0, 0.0, 12.1], [2.22, 4.68, 12.1], [2.22, 3.19, 14.32], [0.0, 1.71, 14.32], [0.0, 0.0, 16.54], [2.22, 4.68, 16.54], [2.22, 3.19, 18.77], [0.0, 1.71, 18.77], [0.0, 0.0, 20.99], [2.22, 4.68, 20.99], [-6.65, 9.58, 23.21], [-0.02, 1.8, 23.1], [4.35, 6.39, 25.18], [2.08, 4.77, 25.37], [2.18, 3.45, 27.62], [0.63, 1.18, 27.52], [-0.01, 5.94, 8.19], [-2.23, 4.46, 7.44], [-2.22, 3.25, 9.82], [0.0, 8.14, 9.88], [-0.0, 6.39, 12.1], [-2.22, 4.68, 12.1], [-2.22, 3.19, 14.32], [-0.0, 8.1, 14.32], [-0.0, 6.39, 16.54], [-2.22, 4.68, 16.54], [-2.22, 3.19, 18.77], [-0.0, 8.1, 18.77], [-0.0, 6.39, 20.99], [-2.22, 4.68, 20.99], [-2.26, 3.23, 23.27], [0.01, 8.06, 23.24], [-0.22, 6.44, 25.53], [-2.2, 4.43, 25.68], [-1.16, 3.02, 27.85], [-0.75, 7.87, 27.91], [1.49, 3.73, 48.56], [3.62, 6.81, 48.55], [-0.49, 2.66, 48.07], [0.11, 7.05, 48.21], [0.64, 9.0, 47.79], [-1.53, 5.88, 47.79], [-6.84, 7.24, 48.32], [1.83, 5.77, 47.55], [-0.39, 4.46, 46.52], [-2.1, 1.99, 46.51], [-6.46, 9.82, 45.98], [-4.63, 12.45, 45.97], [-2.43, 4.06, 45.12], [1.43, 6.09, 45.15], [3.02, 7.36, 44.86], [0.78, 4.16, 44.86], [0.23, 2.18, 44.6], [-4.81, 10.6, 44.49], [-0.79, 4.71, 43.63], [-2.48, 2.29, 43.64], [1.94, 3.89, 43.08], [3.64, 6.34, 43.09], [-0.35, 2.6, 42.26], [0.22, 6.98, 42.18], [0.82, 8.94, 41.92], [-1.41, 5.74, 41.92], [-7.48, 7.7, 41.65], [1.98, 5.69, 41.57], [-0.31, 4.4, 40.75], [-2.01, 1.95, 40.74], [2.44, 3.54, 40.16], [4.14, 6.0, 40.16], [-2.46, 4.09, 39.33], [1.41, 6.1, 39.26], [3.04, 7.34, 38.99], [0.82, 4.14, 38.99], [0.22, 2.18, 38.72], [-4.8, 10.59, 38.65], [-0.8, 4.74, 37.82], [-2.51, 2.29, 37.82], [1.94, 3.89, 37.23], [3.64, 6.34, 37.24], [-0.35, 2.6, 36.41], [0.22, 6.98, 36.33], [0.82, 8.94, 36.06], [-1.41, 5.74, 36.06], [-7.48, 7.7, 35.8], [1.98, 5.69, 35.72], [-0.31, 4.4, 34.9], [-2.01, 1.95, 34.89], [2.43, 3.54, 34.29], [4.15, 5.99, 34.27], [-2.46, 4.08, 33.51], [1.4, 6.11, 33.45], [3.03, 7.32, 33.14], [0.82, 4.16, 33.15], [0.19, 2.2, 32.94], [-4.79, 10.57, 32.82], [-0.85, 4.69, 31.96], [-2.54, 2.31, 32.02], [1.86, 3.97, 31.33], [3.63, 6.43, 31.27], [-0.33, 2.56, 30.67], [0.26, 6.9, 30.66], [0.84, 8.97, 30.27], [-1.39, 5.67, 30.25], [-7.35, 7.65, 30.49], [1.95, 5.87, 29.75], [-0.45, 4.32, 29.08], [-2.02, 1.95, 29.21], [-2.96, 6.93, 48.56], [-0.83, 10.0, 48.55], [-4.93, 5.86, 48.07], [-4.34, 10.24, 48.21], [-3.81, 12.19, 47.79], [-5.97, 9.07, 47.79], [-2.4, 4.05, 48.32], [-2.61, 8.97, 47.55], [-4.83, 7.65, 46.52], [-6.55, 5.18, 46.51], [-2.02, 6.62, 45.98], [-0.18, 9.25, 45.97], [-6.88, 7.26, 45.12], [-3.01, 9.28, 45.15], [-1.43, 10.56, 44.86], [-3.66, 7.35, 44.86], [-4.22, 5.38, 44.6], [-0.36, 7.4, 44.49], [-5.24, 7.91, 43.63], [-6.92, 5.49, 43.64], [-2.51, 7.08, 43.08], [-0.8, 9.53, 43.09], [-4.8, 5.8, 42.26], [-4.22, 10.17, 42.18], [-3.63, 12.13, 41.92], [-5.85, 8.93, 41.92], [-3.04, 4.51, 41.65], [-2.46, 8.88, 41.57], [-4.75, 7.59, 40.75], [-6.46, 5.14, 40.74], [-2.01, 6.74, 40.16], [-0.31, 9.19, 40.16], [-6.9, 7.28, 39.33], [-3.04, 9.3, 39.26], [-1.41, 10.53, 38.99], [-3.63, 7.34, 38.99], [-4.22, 5.38, 38.72], [-0.35, 7.39, 38.65], [-5.25, 7.94, 37.82], [-6.95, 5.49, 37.82], [-2.51, 7.08, 37.23], [-0.8, 9.53, 37.24], [-4.8, 5.8, 36.41], [-4.22, 10.17, 36.33], [-3.63, 12.13, 36.06], [-5.85, 8.93, 36.06], [-3.04, 4.51, 35.8], [-2.46, 8.88, 35.72], [-4.75, 7.59, 34.9], [-6.46, 5.14, 34.89], [-2.01, 6.75, 34.32], [-0.3, 9.2, 34.31], [-6.91, 7.3, 33.43], [-3.01, 9.29, 33.38], [-1.39, 10.54, 33.17], [-3.63, 7.32, 33.16], [-4.24, 5.39, 32.84], [-0.36, 7.41, 32.83], [-5.17, 8.08, 32.01], [-6.95, 5.43, 31.93], [-2.51, 7.02, 31.41], [-0.8, 9.49, 31.45], [-4.82, 5.82, 30.5], [-4.39, 10.33, 30.53], [-8.0, 5.78, 30.2], [-5.91, 8.99, 30.25], [-3.13, 4.54, 29.95], [-2.64, 8.94, 30.22], [-4.5, 7.75, 29.26], [-2.13, 11.11, 29.09]], "relaxed_positions_A": [[-4.45, 5.94, 8.19], [-2.23, 10.85, 7.44], [-2.22, 9.63, 9.82], [-4.44, 8.14, 9.88], [-4.44, 6.39, 12.1], [-2.22, 11.07, 12.1], [-2.22, 9.58, 14.32], [-4.44, 8.1, 14.32], [-4.44, 6.39, 16.54], [-2.22, 11.07, 16.54], [-2.22, 9.58, 18.77], [-4.44, 8.1, 18.77], [-4.44, 6.39, 20.99], [-2.22, 11.07, 20.99], [-2.16, 9.53, 23.14], [-4.4, 8.08, 23.27], [-4.26, 6.35, 25.52], [-6.6, 4.85, 25.14], [-2.18, 10.05, 27.45], [-4.46, 8.53, 27.33], [-4.45, 12.33, 8.19], [2.22, 4.46, 7.44], [2.23, 3.25, 9.82], [0.0, 1.75, 9.88], [0.0, 0.0, 12.1], [2.22, 4.68, 12.1], [2.22, 3.19, 14.32], [0.0, 1.71, 14.32], [0.0, 0.0, 16.54], [2.22, 4.68, 16.54], [2.22, 3.19, 18.77], [0.0, 1.71, 18.77], [0.0, 0.0, 20.99], [2.22, 4.68, 20.99], [-6.65, 9.59, 23.2], [-0.01, 1.78, 23.11], [4.38, 6.36, 25.18], [2.12, 4.74, 25.36], [2.13, 3.42, 27.65], [0.54, 1.17, 27.55], [-0.01, 5.94, 8.19], [-2.23, 4.46, 7.44], [-2.22, 3.25, 9.82], [0.0, 8.14, 9.88], [0.0, 6.39, 12.1], [-2.22, 4.68, 12.1], [-2.22, 3.19, 14.32], [0.0, 8.1, 14.32], [0.0, 6.39, 16.54], [-2.22, 4.68, 16.54], [-2.22, 3.19, 18.77], [0.0, 8.1, 18.77], [0.0, 6.39, 20.99], [-2.22, 4.68, 20.99], [-2.24, 3.22, 23.26], [0.02, 8.05, 23.24], [-0.15, 6.45, 25.55], [-2.17, 4.46, 25.66], [-1.24, 3.05, 27.84], [-0.74, 7.9, 27.9], [1.48, 3.75, 48.58], [3.61, 6.82, 48.57], [-0.49, 2.68, 48.08], [0.1, 7.06, 48.23], [0.63, 9.01, 47.81], [-1.54, 5.89, 47.81], [-6.85, 7.26, 48.33], [1.83, 5.79, 47.57], [-0.39, 4.47, 46.54], [-2.11, 2.0, 46.53], [-6.47, 9.83, 46.0], [-4.63, 12.46, 45.98], [-2.44, 4.08, 45.14], [1.42, 6.1, 45.17], [3.01, 7.38, 44.88], [0.78, 4.17, 44.88], [0.22, 2.19, 44.62], [-4.81, 10.61, 44.5], [-0.8, 4.73, 43.65], [-2.48, 2.31, 43.66], [1.93, 3.9, 43.1], [3.63, 6.35, 43.11], [-0.36, 2.62, 42.28], [0.22, 6.99, 42.2], [0.81, 8.95, 41.93], [-1.41, 5.75, 41.94], [-7.49, 7.71, 41.67], [1.98, 5.7, 41.59], [-0.31, 4.41, 40.77], [-2.02, 1.96, 40.76], [2.43, 3.56, 40.18], [4.13, 6.01, 40.17], [-2.47, 4.1, 39.35], [1.4, 6.12, 39.28], [3.03, 7.35, 39.01], [0.81, 4.16, 39.01], [0.21, 2.2, 38.74], [-4.8, 10.6, 38.66], [-0.81, 4.76, 37.83], [-2.51, 2.31, 37.84], [1.93, 3.9, 37.25], [3.63, 6.35, 37.26], [-0.36, 2.62, 36.43], [0.22, 6.99, 36.35], [0.81, 8.95, 36.08], [-1.41, 5.75, 36.08], [-7.49, 7.71, 35.82], [1.98, 5.7, 35.74], [-0.31, 4.41, 34.92], [-2.02, 1.96, 34.91], [2.43, 3.56, 34.32], [4.14, 6.0, 34.3], [-2.46, 4.08, 33.52], [1.4, 6.12, 33.47], [3.02, 7.33, 33.14], [0.81, 4.18, 33.16], [0.18, 2.22, 32.96], [-4.79, 10.59, 32.83], [-0.86, 4.71, 31.98], [-2.56, 2.31, 32.04], [1.85, 3.98, 31.35], [3.62, 6.44, 31.3], [-0.32, 2.57, 30.68], [0.26, 6.89, 30.68], [0.83, 8.97, 30.28], [-1.39, 5.68, 30.26], [-7.35, 7.66, 30.52], [1.96, 5.86, 29.76], [-0.48, 4.33, 29.07], [-2.03, 1.98, 29.24], [-2.97, 6.94, 48.58], [-0.84, 10.01, 48.57], [-4.94, 5.87, 48.08], [-4.34, 10.25, 48.23], [-3.81, 12.2, 47.81], [-5.98, 9.09, 47.81], [-2.41, 4.06, 48.33], [-2.62, 8.98, 47.57], [-4.84, 7.67, 46.54], [-6.55, 5.2, 46.53], [-2.03, 6.64, 46.0], [-0.19, 9.27, 45.98], [-6.88, 7.27, 45.14], [-3.02, 9.3, 45.17], [-1.43, 10.57, 44.88], [-3.67, 7.36, 44.88], [-4.22, 5.39, 44.62], [-0.37, 7.41, 44.5], [-5.25, 7.92, 43.65], [-6.93, 5.5, 43.66], [-2.51, 7.1, 43.1], [-0.81, 9.55, 43.11], [-4.81, 5.81, 42.28], [-4.23, 10.18, 42.2], [-3.64, 12.14, 41.93], [-5.86, 8.95, 41.94], [-3.04, 4.52, 41.67], [-2.47, 8.89, 41.59], [-4.76, 7.61, 40.77], [-6.46, 5.15, 40.76], [-2.02, 6.75, 40.18], [-0.32, 9.2, 40.17], [-6.91, 7.3, 39.35], [-3.04, 9.31, 39.28], [-1.41, 10.54, 39.01], [-3.64, 7.35, 39.01], [-4.23, 5.39, 38.74], [-0.36, 7.41, 38.66], [-5.25, 7.95, 37.83], [-6.96, 5.5, 37.84], [-2.51, 7.1, 37.25], [-0.81, 9.55, 37.26], [-4.81, 5.81, 36.43], [-4.23, 10.18, 36.35], [-3.64, 12.14, 36.08], [-5.86, 8.95, 36.08], [-3.04, 4.52, 35.82], [-2.47, 8.89, 35.74], [-4.76, 7.61, 34.92], [-6.46, 5.15, 34.91], [-2.01, 6.77, 34.35], [-0.31, 9.21, 34.34], [-6.91, 7.32, 33.43], [-3.01, 9.3, 33.41], [-1.39, 10.54, 33.18], [-3.62, 7.33, 33.18], [-4.24, 5.4, 32.87], [-0.36, 7.42, 32.83], [-5.18, 8.1, 32.04], [-6.95, 5.44, 31.94], [-2.51, 7.04, 31.42], [-0.82, 9.5, 31.45], [-4.82, 5.83, 30.5], [-4.4, 10.35, 30.53], [-8.0, 5.78, 30.21], [-5.9, 8.99, 30.28], [-3.14, 4.55, 29.98], [-2.64, 8.95, 30.21], [-4.49, 7.77, 29.27], [-2.16, 11.13, 29.08]], "largest_force_eV_per_A": 0.068}, "notes_on_the_results": {"warnings": ["r²SCAN inverts InGaSb₂'s bands, at least with spin–orbit coupling, so its shifts are those of its p and s levels at Γ, which were told apart once beforehand. Its edges are less sure for that.", "In the slab of CaZrO₃, the elements' potentials have shifted from the bulk's by amounts that differ by 0.28 eV, and their mean places its edges."]}, "run_times": ["structure search with the learned potential PET-MAD and D3 (200 atoms): 288 s on 16 vCPUs (Intel Xeon).", "r²SCAN+rVV10 potentials and edges of a bulk crystal in our DFT code, 2 runs (4 to 20 atoms): 4 to 6 s each on 16 vCPUs (AMD EPYC).", "HSE06 band edges of a bulk crystal in our DFT code (4 atoms): 6 s on 16 vCPUs (AMD EPYC).", "HSE06 band edges of a bulk crystal in our DFT code (20 atoms): 22 s on 60 vCPUs (AMD EPYC).", "r²SCAN+rVV10 relaxation of a slab in our DFT code, 5 runs (60 to 200 atoms): 52 to 2,687 s each on 16 vCPUs (AMD EPYC, Intel Xeon).", "r²SCAN+rVV10 single point of a slab in our DFT code, 5 runs (60 to 200 atoms): 51 to 494 s each on 16 vCPUs (AMD EPYC, Intel Xeon)."]}